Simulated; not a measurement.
{"material": "amorphous As₃₃Ge₅Se₅₁.₅S₁₀.₅", "family": "chalcogenide glasses", "design": {"Ge": 5, "As": 33, "Sb": 0, "Si": 0, "Ga": 0, "chalcogens": {"Se": 83, "S": 17}}, "nominal_atomic_percent": {"As": 33, "Ge": 5, "Se": 51.46, "S": 10.54}, "method": "One small cell of this glass, which a learned potential quenched from the melt. r²SCAN-D3 in the DFT code relaxed the atoms without spin, in a cell whose volume the potential had set, and HSE06 was run on the result. A gap lies between a cell's highest filled and lowest empty levels at Γ. The gap without tail states leaves about four orbitals per hundred atoms out of each band. The formation energy is from the elements' crystals, with no correction. The quench is many orders of magnitude faster than any real melt's, and the glass has no hydrogen or pores, so a deposited film may be denser or lighter. This composition may crystallise or unmix when it is really melted. In tests r²SCAN-D3 lowered the potential's resting cells by 20 to 75 meV/atom, so the potential's structures are approximate.", "check_against_measurements": "None of these values has been checked against measurements.", "atoms_in_the_cell": {"As": 26, "Ge": 4, "S": 9, "Se": 41}, "shows_crystalline_order": false, "formation_energy_ev_per_atom": -0.068, "r2scan_gap_ev": 0.914, "r2scan_gap_without_tail_states_ev": 1.616, "hse06_gap_ev": 1.317, "hse06_gap_without_tail_states_ev": 2.14, "relaxation": {"converged": true, "steps": 12, "energy_change_ev": -1.604, "largest_force_left_ev_per_angstrom": 0.042}, "structure_from_the_learned_potential": {"cubic_cell_side_angstrom": 13.403, "positions_angstrom": {"As": [[10.383, 10.908, 5.879], [4.539, 1.66, 9.287], [12.317, 3.211, 3.073], [4.691, 10.429, 3.204], [4.197, 9.888, 12.66], [11.951, 7.594, 9.878], [1.31, 0.0, 9.801], [1.933, 8.842, 2.012], [2.009, 8.33, 9.091], [3.805, 4.495, 10.934], [5.808, 7.705, 9.173], [2.255, 3.718, 4.453], [8.882, 6.881, 3.846], [5.121, 2.035, 13.08], [9.198, 1.988, 3.756], [0.25, 3.477, 10.043], [7.762, 13.061, 5.541], [12.33, 12.919, 3.658], [10.576, 4.525, 8.887], [9.922, 3.395, 0.578], [1.221, 12.086, 2.966], [9.145, 10.648, 11.288], [3.669, 12.816, 0.765], [9.139, 8.409, 0.374], [7.209, 9.854, 3.277], [12.548, 8.045, 4.179]], "Ge": [[6.887, 4.276, 8.993], [3.741, 7.014, 4.104], [5.782, 11.315, 9.733], [12.805, 10.602, 8.485]], "S": [[5.25, 3.273, 7.828], [10.929, 9.649, 7.681], [3.017, 6.585, 11.526], [4.799, 1.131, 1.735], [12.541, 11.301, 5.271], [3.979, 0.31, 12.11], [3.414, 7.116, 1.903], [3.809, 10.517, 10.5], [7.315, 8.22, 4.845]], "Se": [[11.584, 1.737, 1.28], [11.592, 4.33, 11.268], [12.284, 6.507, 12.002], [8.826, 2.888, 9.128], [10.968, 5.124, 1.824], [1.156, 3.733, 2.307], [3.328, 3.657, 13.127], [0.372, 6.616, 8.594], [2.492, 13.298, 4.647], [3.87, 9.186, 5.057], [1.355, 0.116, 1.049], [4.733, 12.536, 4.42], [12.988, 1.408, 4.913], [8.446, 8.343, 11.441], [2.313, 1.622, 8.295], [1.384, 9.928, 7.371], [9.885, 6.02, 5.894], [7.111, 11.916, 11.617], [6.197, 4.731, 11.216], [9.804, 13.019, 6.904], [1.89, 5.993, 5.187], [12.261, 2.974, 8.138], [7.463, 2.041, 5.428], [7.375, 6.336, 7.914], [6.89, 8.535, 1.273], [10.375, 8.729, 3.384], [8.751, 13.047, 3.318], [6.713, 9.741, 8.219], [13.297, 7.543, 1.938], [4.824, 7.515, 12.39], [12.112, 5.851, 5.169], [1.866, 9.605, 13.116], [7.938, 2.968, 1.946], [12.695, 12.969, 8.517], [4.523, 3.716, 3.525], [5.516, 13.12, 8.167], [3.835, 7.232, 7.852], [9.764, 10.727, 0.218], [12.901, 9.672, 10.668], [0.235, 1.474, 11.383], [5.582, 5.562, 4.508]]}}, "structure_relaxed_by_dft": {"cubic_cell_side_angstrom": 13.403, "positions_angstrom": {"As": [[10.287, 11.095, 5.944], [4.475, 1.672, 9.396], [11.941, 3.287, 3.072], [4.715, 10.084, 3.119], [4.43, 9.787, 12.745], [11.983, 7.476, 9.731], [1.248, 13.387, 10.049], [2.048, 8.697, 2.068], [2.085, 8.261, 9.212], [3.973, 4.463, 11.271], [5.843, 7.847, 9.23], [1.71, 3.814, 4.539], [8.901, 7.018, 3.642], [5.531, 1.772, 12.922], [8.933, 2.028, 3.705], [0.272, 3.464, 9.931], [7.657, 13.059, 5.622], [12.259, 12.807, 3.456], [10.49, 4.5, 8.786], [9.577, 3.566, 0.505], [1.167, 11.988, 2.849], [9.246, 10.807, 11.099], [3.785, 12.765, 0.84], [9.64, 8.715, 0.296], [7.253, 9.892, 3.243], [12.657, 8.171, 3.928]], "Ge": [[6.765, 4.344, 8.867], [3.753, 6.885, 4.243], [5.826, 11.375, 9.832], [12.902, 10.584, 8.51]], "S": [[5.039, 3.274, 7.87], [11.001, 9.764, 7.63], [3.238, 6.546, 11.755], [5.402, 0.786, 1.542], [12.424, 11.439, 5.253], [4.013, 0.252, 12.128], [3.564, 6.984, 2.039], [3.935, 10.357, 10.559], [7.341, 8.247, 4.79]], "Se": [[11.15, 1.84, 1.286], [11.589, 4.281, 11.178], [12.094, 6.425, 11.931], [8.728, 2.93, 8.812], [10.672, 5.379, 1.426], [0.779, 3.893, 2.332], [4.095, 3.642, 0.112], [0.477, 6.56, 8.541], [2.4, 12.471, 4.882], [4.161, 9.029, 5.182], [1.727, 0.443, 1.48], [4.556, 12.371, 3.989], [12.57, 1.425, 4.648], [8.806, 8.459, 11.396], [2.217, 1.55, 8.44], [1.541, 9.935, 7.509], [9.922, 6.328, 5.733], [7.15, 11.908, 11.713], [6.37, 4.7, 11.151], [9.661, 13.138, 7.047], [1.77, 6.136, 5.284], [12.176, 2.971, 8.05], [7.172, 1.997, 5.377], [7.244, 6.407, 7.812], [7.327, 8.653, 1.159], [10.455, 8.934, 3.36], [8.647, 13.016, 3.392], [6.816, 9.881, 8.25], [13.364, 7.547, 1.707], [5.097, 7.481, 12.604], [12.073, 5.979, 4.914], [2.071, 9.482, 13.174], [7.659, 3.137, 2.02], [12.648, 12.918, 8.777], [3.986, 3.534, 3.678], [5.328, 13.105, 8.245], [3.871, 7.201, 7.954], [10.064, 11.077, 13.365], [12.785, 9.532, 10.666], [0.116, 1.592, 11.446], [5.287, 5.155, 4.768]]}}, "run_times": ["a learned potential's quench at 0.5 K/ps in LAMMPS, 4 melts to a run, 4 runs (399 to 400 atoms): 4,330 to 5,858 s each on 4 vCPUs (AMD EPYC, Intel Xeon).", "a learned potential's quench of 6 small cells in LAMMPS (79 atoms): 311 s on 4 vCPUs (AMD EPYC).", "r²SCAN-D3 relaxation, 6 runs (78 to 80 atoms): 118 to 769 s each on 16 vCPUs (AMD EPYC, Intel Xeon).", "r²SCAN-D3 single point, 6 runs (78 to 80 atoms): 12 to 29 s each on 16 vCPUs (AMD EPYC, Intel Xeon).", "HSE06 single point, 6 runs (78 to 80 atoms): 31 to 52 s each on 16 vCPUs (AMD EPYC, Intel Xeon)."]}